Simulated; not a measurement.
{"series": "The wires of Co (hcp) along [0001]", "what_changes": "the diameter, and with it the cross-section's shape and any surplus element", "about": "These values are gathered from the members' own records, and the series may have further members that aren't given here. A pair of members is compared in the methods that have both. The methods disagree on it if two put it in opposite orders, each by more than any stated margin, and it's otherwise too close to tell if one is within that margin. Signs are counted likewise. A percentage is null where the mean size is within the margin. Agreement between methods doesn't show that they're right.", "quantities": [{"quantity": "the ballistic conductance per area along [0001], in 1/(fΩ m²)", "methods_and_checks": ["Plane-wave DFT in VASP, for perfect, free-standing cuts through the crystal, relaxed in PBEsol in their shortest repeat, and scaled to each other method's lattice. Sizes are nominal. The ballistic conductance counts the open channels at 300 K, and isn't a resistivity. It hasn't been checked against measurements."], "members": [{"member": "0.45 nm, of Co6", "note": "In r²SCAN a start from larger moments didn't settle or gave no result.", "PBEsol": 2.35, "r²SCAN": 1.47, "RPBE": 1.95}, {"member": "0.58 nm, of Co10", "note": "A start with moments didn't settle or gave no result, so a lower magnetic state may be missed. In PBEsol a start from larger moments didn't settle or gave no result. In r²SCAN two starts ended in different states of the spins. ", "PBEsol": 1.61, "r²SCAN": 1.29, "RPBE": 1.45}, {"member": "0.85 nm, of Co22", "note": "In PBEsol a start from larger moments didn't settle or gave no result.", "PBEsol": 1.07, "r²SCAN": 0.995, "RPBE": 0.903}, {"member": "1.05 nm, of Co33", "note": "A start with moments didn't settle or gave no result, so a lower magnetic state may be missed.", "PBEsol": 0.875, "r²SCAN": 0.869, "RPBE": 0.707}, {"member": "1.34 nm, of Co54", "note": "A start with moments didn't settle or gave no result, so a lower magnetic state may be missed.", "PBEsol": 0.939, "r²SCAN": 0.909, "RPBE": 0.861}], "agreement": {"margin": 0.04, "all methods": {"on_each_member's_sign": {"agree": 5, "disagree": 0}, "on_each_pair's_order": {"agree": 9, "disagree": 0, "too_close_to_tell": 1}}, "r²SCAN against PBEsol": {"on_each_member's_sign": {"agree": 5, "disagree": 0}, "on_each_pair's_order": {"agree": 9, "disagree": 0, "too_close_to_tell": 1}, "mean_difference": -0.262, "mean_absolute_difference_as_percent_of_the_mean_size": 19.2, "mean_absolute_difference_in_changes_between_members_as_percent_of_their_mean_size": 56.3}, "RPBE against PBEsol": {"on_each_member's_sign": {"agree": 5, "disagree": 0}, "on_each_pair's_order": {"agree": 10, "disagree": 0}, "mean_difference": -0.195, "mean_absolute_difference_as_percent_of_the_mean_size": 14.2, "mean_absolute_difference_in_changes_between_members_as_percent_of_their_mean_size": 18.0}}}, {"quantity": "the excess energy over the bulk and any surplus element, for the nominal surface, in J/m²", "methods_and_checks": ["Plane-wave DFT in VASP, for perfect, free-standing cuts through the crystal, relaxed in PBEsol in their shortest repeat, and scaled to each other method's lattice. Sizes are nominal. The ballistic conductance counts the open channels at 300 K, and isn't a resistivity. It hasn't been checked against measurements."], "members": [{"member": "0.45 nm, of Co6", "note": "In r²SCAN a start from larger moments didn't settle or gave no result.", "PBEsol": 3.06, "r²SCAN": 2.68, "RPBE": 2.26}, {"member": "0.58 nm, of Co10", "note": "A start with moments didn't settle or gave no result, so a lower magnetic state may be missed. In PBEsol a start from larger moments didn't settle or gave no result. In r²SCAN two starts ended in different states of the spins. ", "PBEsol": 3.13, "r²SCAN": 2.74, "RPBE": 2.32}, {"member": "0.85 nm, of Co22", "note": "In PBEsol a start from larger moments didn't settle or gave no result.", "PBEsol": 3.09, "r²SCAN": 2.65, "RPBE": 2.29}, {"member": "1.05 nm, of Co33", "note": "A start with moments didn't settle or gave no result, so a lower magnetic state may be missed.", "PBEsol": 3.03, "r²SCAN": 2.59, "RPBE": 2.24}, {"member": "1.34 nm, of Co54", "note": "A start with moments didn't settle or gave no result, so a lower magnetic state may be missed.", "PBEsol": 2.91, "r²SCAN": 2.52, "RPBE": 2.16}], "agreement": {"margin": 0.03, "all methods": {"on_each_member's_sign": {"agree": 5, "disagree": 0}, "on_each_pair's_order": {"agree": 7, "disagree": 0, "too_close_to_tell": 3}}, "r²SCAN against PBEsol": {"on_each_member's_sign": {"agree": 5, "disagree": 0}, "on_each_pair's_order": {"agree": 8, "disagree": 0, "too_close_to_tell": 2}, "mean_difference": -0.408, "mean_absolute_difference_as_percent_of_the_mean_size": 13.4, "mean_absolute_difference_in_changes_between_members_as_percent_of_their_mean_size": 34.0}, "RPBE against PBEsol": {"on_each_member's_sign": {"agree": 5, "disagree": 0}, "on_each_pair's_order": {"agree": 7, "disagree": 0, "too_close_to_tell": 3}, "mean_difference": -0.79, "mean_absolute_difference_as_percent_of_the_mean_size": 26.0, "mean_absolute_difference_in_changes_between_members_as_percent_of_their_mean_size": 26.0}}}]}